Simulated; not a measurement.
{"material": "amorphous Si₈₈Sc₁₂ oxide", "family": "silicate, aluminate and oxynitride glasses", "design": {"Al": 0, "Mg": 0, "Sr": 0, "La": 0, "Y": 0, "Sc": 12, "Ta": 0, "Ti": 0, "nitrogen": 0}, "nominal_atomic_percent": {"Si": 29.93, "Sc": 4.08, "O": 65.99}, "method": "One small cell of this glass, which a learned potential quenched from the melt. r²SCAN in the DFT code relaxed the atoms without spin, in a cell whose volume the potential had set, and HSE06 was run on the result. A gap lies between a cell's highest filled and lowest empty levels at Γ, so tail and defect states count. The formation energy is from the elements' crystals and O₂ and N₂ molecules, with no correction. The quench is many orders of magnitude faster than any real melt's, and the glass has no hydrogen or pores, so a deposited film may be denser or lighter. This composition may crystallise or unmix when it is really melted.", "check_against_measurements": "None of these values has been checked against measurements.", "atoms_in_the_cell": {"O": 54, "Sc": 4, "Si": 24}, "shows_crystalline_order": false, "formation_energy_ev_per_atom": -3.004, "r2scan_gap_ev": 4.8, "hse06_gap_ev": 6.2, "relaxation": {"converged": true, "steps": 9, "energy_change_ev": -0.094, "largest_force_left_ev_per_angstrom": 0.051}, "structure_from_the_learned_potential": {"cubic_cell_side_angstrom": 10.707, "positions_angstrom": {"O": [[5.618, 0.831, 5.001], [10.279, 6.239, 9.9], [8.846, 7.769, 0.98], [5.828, 6.781, 1.829], [10.493, 10.044, 4.38], [0.64, 4.063, 8.663], [1.837, 6.239, 8.444], [1.741, 8.905, 3.078], [8.63, 3.349, 6.602], [8.357, 2.69, 1.657], [1.877, 0.726, 3.551], [0.068, 3.595, 4.847], [7.833, 10.196, 4.077], [3.502, 2.837, 3.58], [5.795, 7.674, 8.028], [1.729, 5.401, 5.726], [3.795, 9.087, 1.451], [8.114, 7.458, 3.776], [5.716, 6.031, 10.039], [9.184, 1.589, 4.725], [4.664, 3.649, 8.926], [2.235, 2.085, 9.56], [2.328, 2.035, 1.302], [3.975, 4.753, 1.106], [1.748, 9.326, 8.371], [2.781, 7.668, 6.531], [10.209, 8.835, 9.641], [8.064, 0.705, 10.635], [1.654, 8.222, 0.284], [6.373, 10.097, 8.95], [1.606, 5.028, 0.255], [4.312, 0.727, 2.347], [6.495, 3.257, 3.568], [8.387, 4.962, 2.868], [5.406, 1.334, 10.475], [4.154, 9.718, 7.482], [2.095, 9.927, 5.687], [5.579, 9.353, 3.488], [10.475, 1.927, 0.308], [1.62, 4.756, 2.991], [9.441, 0.428, 2.248], [3.973, 5.434, 7.087], [3.537, 2.883, 6.646], [6.223, 9.921, 1.044], [0.159, 1.897, 6.812], [7.877, 5.493, 5.424], [6.456, 4.265, 1.109], [1.293, 10.63, 10.621], [6.436, 9.418, 6.226], [8.0, 7.386, 9.3], [2.758, 6.777, 2.047], [7.229, 5.328, 7.967], [10.311, 6.049, 4.273], [5.955, 3.792, 6.449]], "Sc": [[7.307, 8.076, 2.164], [1.663, 2.72, 7.692], [4.088, 2.749, 10.522], [5.063, 2.663, 4.771]], "Si": [[4.538, 3.944, 7.371], [9.865, 2.61, 5.785], [2.432, 5.269, 1.641], [5.711, 9.259, 7.691], [8.678, 6.006, 4.091], [2.68, 9.194, 7.034], [2.526, 6.151, 6.957], [6.679, 6.592, 8.848], [4.938, 9.983, 2.101], [1.315, 1.51, 0.079], [9.345, 7.546, 10.187], [6.523, 0.194, 10.376], [9.252, 0.237, 3.861], [2.973, 1.59, 2.776], [9.071, 1.423, 1.005], [1.058, 9.23, 9.846], [6.358, 10.154, 4.778], [7.484, 4.497, 6.609], [2.417, 8.298, 1.724], [1.391, 10.03, 4.215], [0.809, 4.971, 4.421], [7.396, 3.774, 2.363], [5.491, 5.553, 0.875], [0.89, 5.393, 9.509]]}}, "structure_relaxed_by_dft": {"cubic_cell_side_angstrom": 10.707, "positions_angstrom": {"O": [[5.609, 0.811, 5.025], [10.232, 6.171, 9.87], [8.84, 7.741, 0.949], [5.844, 6.766, 1.825], [10.508, 10.094, 4.41], [0.691, 4.034, 8.641], [1.772, 6.277, 8.409], [1.751, 8.923, 3.11], [8.603, 3.359, 6.585], [8.344, 2.688, 1.627], [1.906, 0.737, 3.594], [0.1, 3.635, 4.91], [7.868, 10.23, 4.158], [3.533, 2.84, 3.586], [5.757, 7.676, 8.045], [1.727, 5.486, 5.682], [3.814, 9.091, 1.485], [8.117, 7.47, 3.758], [5.732, 6.018, 10.038], [9.198, 1.672, 4.658], [4.642, 3.621, 8.909], [2.249, 2.052, 9.589], [2.359, 1.995, 1.315], [3.955, 4.768, 1.099], [1.788, 9.336, 8.409], [2.827, 7.687, 6.542], [10.242, 8.772, 9.63], [8.08, 0.677, 10.636], [1.666, 8.225, 0.321], [6.375, 10.086, 8.961], [1.605, 5.087, 0.237], [4.345, 0.728, 2.388], [6.537, 3.214, 3.564], [8.339, 4.994, 2.819], [5.426, 1.335, 10.484], [4.166, 9.747, 7.477], [2.086, 9.94, 5.727], [5.632, 9.36, 3.495], [10.488, 1.929, 0.338], [1.605, 4.762, 2.966], [9.415, 0.419, 2.254], [3.931, 5.423, 7.117], [3.481, 2.88, 6.65], [6.233, 9.919, 1.045], [0.123, 1.87, 6.799], [7.843, 5.479, 5.37], [6.402, 4.232, 1.115], [1.247, 10.615, 10.647], [6.449, 9.401, 6.241], [7.992, 7.388, 9.266], [2.77, 6.793, 2.086], [7.189, 5.341, 7.925], [10.286, 6.051, 4.233], [5.913, 3.792, 6.426]], "Sc": [[7.324, 8.05, 2.133], [1.649, 2.647, 7.691], [4.112, 2.742, 10.506], [5.117, 2.64, 4.744]], "Si": [[4.494, 3.926, 7.351], [9.856, 2.635, 5.782], [2.419, 5.302, 1.628], [5.71, 9.256, 7.694], [8.657, 6.008, 4.053], [2.695, 9.198, 7.057], [2.506, 6.176, 6.946], [6.667, 6.588, 8.834], [4.97, 9.985, 2.125], [1.324, 1.493, 0.104], [9.34, 7.504, 10.16], [6.535, 0.186, 10.381], [9.265, 0.272, 3.875], [3.004, 1.588, 2.795], [9.072, 1.417, 1.01], [1.066, 9.211, 9.867], [6.381, 10.155, 4.8], [7.448, 4.501, 6.571], [2.43, 8.314, 1.76], [1.402, 10.049, 4.245], [0.802, 5.001, 4.409], [7.39, 3.772, 2.342], [5.485, 5.549, 0.873], [0.879, 5.383, 9.478]]}}, "run_times": ["a learned potential's quench at 7 K/ps in LAMMPS, 4 melts to a run, 4 runs (400 atoms): 3,556 to 4,234 s each on 4 vCPUs (AMD EPYC).", "a learned potential's quench of 6 small cells in LAMMPS (82 atoms): 193 s on 4 vCPUs (AMD EPYC).", "r²SCAN relaxation, 6 runs (80 to 82 atoms): 35 to 86 s each on 16 vCPUs (Intel Xeon).", "r²SCAN single point, 6 runs (80 to 82 atoms): 8 to 20 s each on 16 vCPUs (Intel Xeon).", "HSE06 single point, 6 runs (80 to 82 atoms): 18 to 36 s each on 16 vCPUs (Intel Xeon)."]}